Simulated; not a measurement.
{"formula": "TlAlPo2", "space_group": "I4/mcm", "property": "band gap", "method": {"name": "HSE06, without phonons or spin–orbit coupling, but for the values that name the coupling", "program": "dft", "known_error": "In our tests on 56 compounds of Tl, Pb or Bi, HSE06 without spin–orbit coupling missed the measured gap by 0.5 eV on average, and was usually too wide."}, "notes": ["The change that spin–orbit coupling makes to the gap is from HSE06 made self-consistent with it.", "The gap with the coupling is the one to compare with measurement.", "In our tests on 16 gaps under 4 eV, HSE06 with the coupling was 0.2 eV narrower than measured on average, and it can be 1 eV narrower in an ionic crystal.", "Coordinates of k are in the reciprocal axes of the conventional cell.", "The remaining notes are on the crystal's structure and ground state.", "Nearly all the compounds of Po from which the hull is built are copies of like elements' compounds, so a missing competing phase is likelier than usual.", "The ground state's two gaps alone don't show whether spin–orbit coupling has inverted the bands."], "caution": "Some of these results are doubtful; see the notes after them.", "structure": {"cell": {"a": 8.686, "c": 6.963}, "sites": [["Tl", "4a", 0, 0, 0.25], ["Al", "4b", 0, 0.5, 0.25], ["Po", "8h", 0.1729, 0.6729, 0]], "relaxed_in": "r²SCAN+rVV10", "starting_structure": "a guess, made by putting other elements into another crystal's structure, with its cell estimated from like compounds, by learned potentials and a fit to DFT's volumes"}, "values": {"band_gap_eV": 0.58, "gap_type": "direct", "valence_top_at": "zone-boundary point k = (1, 0, 0)", "conduction_bottom_at": "zone-boundary point k = (1, 0, 0)", "least_direct_gap_eV": 0.58, "band_gap_with_spin_orbit_eV": 0.15, "gap_type_with_spin_orbit": "indirect", "least_direct_gap_with_spin_orbit_eV": 0.33}, "ground_state": {"method": "r²SCAN+rVV10", "program": "dft", "energy_above_hull_meV_per_atom": 0, "band_gap_eV": 0.5, "band_gap_with_spin_orbit_eV": 0.08, "magnetic_order": "none"}, "notes_on_the_results": {"notes": ["In so narrow a gap the coupling may have inverted the bands, which this calculation doesn't check."]}, "run_times": {"this_property": ["HSE06 single point with band energies, 2 runs (8 atoms, bands at 2 k-points): 31 s (4×4×4 k-mesh) and 32 s (45 k-points) on 16 vCPUs (Intel Xeon).", "HSE06+SOC single point with band energies, 3 runs (8 atoms, 45 k-points): from 4.5 min to 6.4 min (both of those: bands at 3 k-points) on 32 vCPUs (Intel Xeon), summing to 16 min.", "Together these used 9.1 vCPU-hours."]}}